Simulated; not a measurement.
{"formula": "BaHfZn4", "space_group": "P6/mmm", "property": "Bader charges", "method": {"name": "r²SCAN, with Bader's analysis of the density", "program": "our DFT code", "known_error": "In our tests on over 100 crystals, our DFT code's and VASP's mean charges of an element differed by 0.01 e in the median, and by about 0.3 e at most, in perchlorates, where our DFT code's match a calculation with all the electrons."}, "notes": ["A Bader charge is not an oxidation state: in a salt it's usually smaller, and in an alloy it also counts how the atoms share the space.", "Our own script averages the atoms' charges, and gives any maximum of the density on a bond between two like atoms of a non-metal or metalloid to those atoms.", "Electrons between the atoms, as in an electride, count as an atom's unless the density has a maximum there.", "The values leave out spin–orbit coupling."], "values": {"mean_charges_e": {"Ba": 1.21, "Hf": 1.42, "Zn": -0.66}, "mean_basin_volumes_Å3": {"Ba": 30.7, "Hf": 16.0, "Zn": 21.1}}, "structure": {"cell": {"a": 4.373, "c": 7.92}, "sites": [["Ba", "1a", 0, 0, 0], ["Hf", "1b", 0, 0, 0.5], ["Zn", "4h", "1/3", "2/3", 0.3254]], "relaxed_in": "r²SCAN", "starting_structure": "a guess, made by putting other elements into a known structure and scaling its cell"}, "ground_state": {"method": "r²SCAN", "program": "our DFT code", "energy_above_hull_meV_per_atom": 0, "magnetic_order": "none"}, "run_times": {"this_property": ["Our DFT code, r²SCAN single point with Bader charges (6 atoms, 847 k-points): 17 s on 4 vCPUs (AMD EPYC)."]}}